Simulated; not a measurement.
{"formula": "BaSn4(PO4)6", "space_group": "R-3", "property": "phonon spectrum", "method": {"name": "harmonic phonons by finite displacements in r²SCAN", "program": "The DFT code for the forces and phonopy 4.13 for the interpolation, with our own scripts for the force constants and sums", "known_error": "In our tests of r²SCAN on insulators without moments, the highest optical frequency at Γ, without any longitudinal shift, was typically 1.3% from the measured one (91 crystals) and the entropy at 298 K 1.2% (62), with nine in ten within about 6 and 4%, but one soft polar mode was 30% too low."}, "notes": ["The force constants are from frozen waves at 4 distinct wavevectors, on a superlattice that is at least 16 Å across.", "The LO–TO splitting is from Born charges and ε∞ found by perturbation theory with r²SCAN.", "The optical frequencies at Γ are without the shift of the longitudinal modes.", "The sums over the modes are given whether or not the crystal survives to each temperature, and leave out anharmonicity and thermal expansion.", "An instability between the calculated wavevectors could be missed, as could a weak one to a uniform strain.", "The Debye temperature is that of a Debye spectrum with the same mean frequency, and can lie far from the usual one, which rests on the sound waves.", "The dispersion's lines are in the reciprocal axes of the conventional cell, and run from Γ up to the wave that doubles the primitive cell. A point with * is interpolated, which is least sure for the lowest branches, and can make a real mode imaginary. At ζ = 0 the longitudinal modes have their shift for that direction. Only the lowest and the highest modes are listed, and … stands for the rest.", "Wavevectors q are in the reciprocal axes of the conventional cell.", "The values leave out spin–orbit coupling.", "The remaining notes are on the crystal's structure and ground state.", "The gap in r²SCAN is typically 20 to 30% too narrow, by our tests."], "structure": {"cell": {"a": 8.311, "c": 23.826}, "sites": [["Ba", "3a", 0, 0, 0], ["Sn", "6c", 0, 0, 0.1493], ["Sn", "6c", 0, 0, 0.3469], ["P", "18f", 0.002, 0.2904, 0.2506], ["O", "18f", 0.0224, 0.2112, 0.1953], ["O", "18f", 0.035, 0.8319, 0.0925], ["O", "18f", 0.0827, 0.859, 0.397], ["O", "18f", 0.0913, 0.8575, 0.7026]], "relaxed_in": "r²SCAN", "starting_structure": "a guess, made by putting other elements into another crystal's structure, and relaxing or resizing it with learned potentials"}, "values": {"has_imaginary_modes": false, "highest_frequency_cm-1": 1264, "optical_frequencies_at_gamma_cm-1": [59, 59, 91, 91, 97, 111, 118, 118, 128, 128, 140, 140, 159, 159, 160, 160, 165, 165, 169, 176, 177, 177, 195, 206, 206, 212, 214, 218, 218, 226, 244, 255, 255, 272, 276, 276, 293, 298, 298, 304, 304, 318, 351, 351, 369, 369, 377, 381, 393, 393, 408, 408, 426, 430, 436, 436, 447, 451, 451, 457, 537, 537, 540, 540, 555, 558, 575, 578, 578, 589, 593, 593, 614, 629, 629, 638, 638, 657, 971, 971, 973, 973, 1000, 1000, 1002, 1002, 1009, 1019, 1051, 1052, 1084, 1084, 1091, 1091, 1103, 1103, 1107, 1107, 1116, 1193, 1206, 1226], "highest_longitudinal_frequency_at_gamma_cm-1": 1264, "frequencies_at_zone_boundary_cm-1": {"q = (1/2, 0, 1/2)": [41, 50, 77, 80, 87, 89, 93, 98, 99, 108, 120, 123, 133, 135, 140, 142, 147, 154, 163, 166, 171, 173, 178, 181, 191, 201, 203, 205, 206, 213, 222, 226, 229, 239, 248, 251, 254, 260, 265, 306, 306, 314, 318, 322, 328, 360, 360, 363, 369, 372, 374, 399, 400, 405, 408, 419, 419, 442, 443, 447, 451, 452, 454, 537, 540, 542, 546, 554, 556, 575, 576, 581, 586, 592, 596, 625, 628, 633, 635, 640, 657, 970, 975, 983, 989, 999, 1000, 1004, 1006, 1016, 1017, 1044, 1047, 1086, 1090, 1091, 1097, 1102, 1104, 1110, 1118, 1181, 1199, 1218, 1220], "q = (0, 0, 3/2)": [42, 42, 75, 75, 94, 94, 95, 95, 108, 108, 124, 124, 133, 137, 137, 137, 152, 152, 163, 168, 168, 174, 174, 182, 182, 193, 203, 212, 212, 215, 215, 217, 239, 250, 250, 252, 261, 261, 261, 304, 310, 311, 311, 315, 315, 354, 354, 356, 356, 397, 397, 398, 403, 403, 405, 424, 438, 438, 438, 449, 449, 453, 459, 538, 538, 541, 541, 557, 558, 578, 582, 582, 585, 585, 586, 634, 634, 636, 636, 643, 645, 972, 972, 975, 975, 997, 997, 1004, 1004, 1006, 1036, 1054, 1073, 1082, 1082, 1087, 1087, 1105, 1105, 1109, 1109, 1164, 1177, 1223, 1264], "q = (0, 1/2, 1)": [46, 51, 65, 71, 74, 90, 99, 101, 107, 111, 118, 119, 123, 127, 136, 139, 148, 151, 161, 163, 166, 176, 178, 183, 195, 206, 207, 208, 211, 214, 217, 225, 229, 246, 253, 258, 266, 271, 279, 295, 300, 309, 312, 320, 322, 351, 359, 366, 368, 372, 378, 398, 399, 406, 409, 419, 421, 444, 445, 446, 448, 452, 456, 536, 537, 542, 544, 555, 556, 576, 579, 585, 587, 590, 595, 626, 629, 633, 638, 639, 654, 971, 973, 981, 990, 993, 997, 1005, 1010, 1022, 1025, 1042, 1051, 1084, 1090, 1095, 1095, 1098, 1103, 1106, 1110, 1186, 1199, 1217, 1223]}, "dispersion_cm-1": {"(ζ, 0, 0)": {"ζ = 0": [0, 0, 0, 59, 63, 91, 91, 97, 111, 118, 118, 128, 128, 140, 140, 159, 160, 160, 160, 165, 165, 169, "…", 1116, 1193, 1193, 1206, 1226], "ζ = 3/4*": [45, 49, 58, 77, 82, 89, 98, 104, 106, 116, 117, 125, 127, 130, 134, "…", 1112, 1167, 1192, 1218, 1246], "ζ = 3/2": [46, 51, 65, 71, 74, 90, 99, 101, 107, 111, 118, 119, 123, 127, 136, "…", 1110, 1186, 1199, 1217, 1223]}, "(ζ, ζ, 0)": {"ζ = 0": [0, 0, 0, 59, 63, 91, 91, 97, 111, 118, 118, 128, 128, 140, 140, 159, 160, 160, 160, 165, 165, 169, "…", 1116, 1193, 1193, 1206, 1226], "ζ = 1/3*": [48, 51, 59, 79, 85, 89, 94, 99, 102, 110, 115, 121, 126, 136, 141, "…", 1116, 1192, 1198, 1211, 1221], "ζ = 1/2": [46, 51, 65, 71, 74, 90, 99, 101, 107, 111, 118, 119, 123, 127, 136, "…", 1110, 1186, 1199, 1217, 1223]}, "(0, 0, ζ)": {"ζ = 0": [0, 0, 0, 59, 59, 91, 91, 97, 111, 118, 118, 128, 128, 140, 140, 159, 159, 160, 161, 165, 165, 176, 177, 177, 179, "…", 1107, 1107, 1116, 1193, 1226, 1264], "ζ = 3/4*": [38, 38, 60, 60, 65, 90, 90, 98, 110, 117, 117, 129, 129, 141, 141, 151, 151, 156, 163, 166, 166, 171, 179, 179, "…", 1109, 1109, 1141, 1188, 1225, 1264], "ζ = 3/2": [42, 42, 75, 75, 94, 94, 95, 95, 108, 108, 124, 124, 133, 137, 137, 137, 152, 152, 163, 168, 168, 174, 174, 182, 182, "…", 1109, 1109, 1164, 1177, 1223, 1264]}}, "density_of_states": {"bin_width_cm-1": 100, "percent_of_modes": [7, 17, 14, 12, 10, 11, 6, 0, 0, 5, 10, 5, 2]}, "mean_frequency_cm-1": 494, "mean_frequency_by_element_cm-1": {"Ba": 96, "Sn": 214, "P": 656, "O": 516}, "debye_temperature_of_the_mean_frequency_K": 947, "widest_gap_cm-1": 313, "branch_groups": [{"branches": 39, "range_cm-1": [0, 279], "kinetic_energy_percent": {"O": 59, "Sn": 24}}, {"branches": 6, "range_cm-1": [293, 328], "kinetic_energy_percent": {"O": 72, "P": 14, "Sn": 14}}, {"branches": 18, "range_cm-1": [350, 460], "kinetic_energy_percent": {"O": 87}}, {"branches": 6, "range_cm-1": [535, 558], "kinetic_energy_percent": {"O": 66, "P": 32}}, {"branches": 6, "range_cm-1": [575, 597], "kinetic_energy_percent": {"O": 64, "P": 33}}, {"branches": 6, "range_cm-1": [614, 657], "kinetic_energy_percent": {"O": 67, "P": 30}}, {"branches": 24, "range_cm-1": [970, 1264], "kinetic_energy_percent": {"O": 72, "P": 28}}], "zero_point_energy_meV_per_atom": 91.8, "vibrational_free_energy_meV_per_atom": {"50 K": 92, "100 K": 90, "200 K": 82, "298 K": 68, "600 K": -7, "1000 K": -158}, "vibrational_entropy_J_per_K_mol_atoms": {"50 K": 1.3, "100 K": 4.4, "200 K": 11.1, "298 K": 16.9, "600 K": 30.2, "1000 K": 41.7}, "isochoric_heat_capacity_J_per_K_mol_atoms": {"50 K": 2.7, "100 K": 6.8, "200 K": 12.6, "298 K": 16.2, "600 K": 21.5, "1000 K": 23.5}, "isochoric_specific_heat_at_298_K_J_per_g_K": 0.48, "mean_on_site_force_constant_N_per_m": {"Ba": 113, "Sn": 454, "P": 1025, "O": 363}, "rms_displacement_along_one_axis_at_298_K_Å": {"Ba": 0.117, "Sn": 0.064, "P": 0.068, "O": 0.1}, "rms_displacement_along_one_axis_at_0_K_Å": {"Ba": 0.042, "Sn": 0.031, "P": 0.039, "O": 0.06}, "rms_displacement_by_axis_at_298_K_Å": {"Ba": {"c": 0.062, "perpendicular to c": 0.137}, "Sn": {"c": 0.06, "perpendicular to c": 0.067}, "P": {"c": 0.067, "perpendicular to c": 0.068}, "O": {"c": 0.099, "perpendicular to c": 0.1}}}, "ground_state": {"method": "r²SCAN", "program": "dft", "energy_above_hull_meV_per_atom": 0, "magnetic_order": "none"}, "notes_on_the_results": {"notes": ["The zone's boundary is listed only where a wave doubles the cell. The softest mode there has 60% of its kinetic energy on Ba, 23% on O and 10% on Sn. Ba moves furthest."]}, "run_times": {"this_property": ["r²SCAN single point (35 atoms, 32 k-points): 21 s on 4 vCPUs (AMD EPYC).", "r²SCAN single point, 163 runs: from 11 s (35 atoms, 32 k-points) to 32 s (70 atoms, 16 k-points) on 16 vCPUs, summing to 60 min.", "r²SCAN DFPT permittivity and Born charges with their ground state (35 atoms, 25 k-points, further k-points of its own for the field's response): 25 s on 16 vCPUs (AMD EPYC).", "phonopy, phonon spectrum and thermal properties from given force constants (35 atoms): 20 s on 4 vCPUs (AMD EPYC).", "phonopy, phonon density of states from given force constants (35 atoms): 8 s on 4 vCPUs (AMD EPYC).", "phonopy, phonon dispersion from given force constants (35 atoms): 3 s on 4 vCPUs (AMD EPYC).", "Together these used 16 vCPU-hours."]}}